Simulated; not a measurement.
{"series": "Ordered monolayers: R = octadecyl; bare Co(0001); 4.76 molecules per nm²", "what_changes": "the head", "about": "These values are gathered from the members' own records, and the series may have further members that aren't given here. A pair of members is compared in the methods that have both. The methods disagree on it if two put it in opposite orders, each by more than any stated margin, and it's otherwise too close to tell if one is within that margin. Signs are counted likewise. A percentage is null where the mean size is within the margin. Agreement between methods doesn't show that they're right.", "quantities": [{"quantity": "the energy of the equation, per molecule, in eV", "methods_and_checks": ["Plane-wave PAW DFT in VASP 6.6.1, at 0 K with no vibrations. rev-vdW-DF2 relaxed the structures, and r²SCAN+rVV10, optB88-vdW and BEEF-vdW are single points on those. These calculations missed our marks against measured monolayers, as their changes of work function are off by 69 to 87%, mostly too negative, and their energies are unchecked. A second, harder search of 55 random layers found a packing over 0.1 eV lower for 3 of them, by up to 0.3 eV (16%). It moved their changes of work function, which depend strongly on the packing, by about 0.14 eV (12%) on average, and by up to 1.6 eV."], "members": [{"member": "R–COOH → RCOO* + ½ H₂", "rev-vdW-DF2": -2.48, "r²SCAN+rVV10": -2.55, "optB88-vdW": -3.22, "BEEF-vdW": -1.87}, {"member": "R–C≡CH → RCC* + ½ H₂", "rev-vdW-DF2": -3.5, "r²SCAN+rVV10": -3.4, "optB88-vdW": -3.92, "BEEF-vdW": -2.49}, {"member": "R–NH₂ → RNH₂*", "rev-vdW-DF2": -2.21, "r²SCAN+rVV10": -2.26, "optB88-vdW": -2.84, "BEEF-vdW": -1.52}, {"member": "R–OH → RO* + ½ H₂", "rev-vdW-DF2": -2.25, "r²SCAN+rVV10": -2.46, "optB88-vdW": -2.91, "BEEF-vdW": -1.54}, {"member": "R–PO(OH)₂ → RPO₃* + H₂", "rev-vdW-DF2": -2.85, "r²SCAN+rVV10": -3.4, "optB88-vdW": -3.65, "BEEF-vdW": -1.97}, {"member": "R–PO(OH)₂ → RPO₃H* + ½ H₂", "rev-vdW-DF2": -3.15, "r²SCAN+rVV10": -3.27, "optB88-vdW": -3.89, "BEEF-vdW": -2.33}, {"member": "R–SH → RS* + ½ H₂", "rev-vdW-DF2": -3.15, "r²SCAN+rVV10": -3.19, "optB88-vdW": -3.71, "BEEF-vdW": -2.15}, {"member": "R–SO₃H → RSO₃* + ½ H₂", "rev-vdW-DF2": -2.71, "r²SCAN+rVV10": -2.92, "optB88-vdW": -3.48, "BEEF-vdW": -1.92}], "agreement": {"margin": 0.1, "all methods": {"on_each_member's_sign": {"agree": 8, "disagree": 0}, "on_each_pair's_order": {"agree": 18, "disagree": 2, "too_close_to_tell": 8}}, "r²SCAN+rVV10 against rev-vdW-DF2": {"on_each_member's_sign": {"agree": 8, "disagree": 0}, "on_each_pair's_order": {"agree": 22, "disagree": 2, "too_close_to_tell": 4}, "mean_difference": -0.144, "mean_absolute_difference_as_percent_of_the_mean_size": 6.1, "mean_absolute_difference_in_changes_between_members_as_percent_of_their_mean_size": 37.8}, "optB88-vdW against rev-vdW-DF2": {"on_each_member's_sign": {"agree": 8, "disagree": 0}, "on_each_pair's_order": {"agree": 24, "disagree": 0, "too_close_to_tell": 4}, "mean_difference": -0.665, "mean_absolute_difference_as_percent_of_the_mean_size": 23.9, "mean_absolute_difference_in_changes_between_members_as_percent_of_their_mean_size": 26.3}, "BEEF-vdW against rev-vdW-DF2": {"on_each_member's_sign": {"agree": 8, "disagree": 0}, "on_each_pair's_order": {"agree": 23, "disagree": 0, "too_close_to_tell": 5}, "mean_difference": 0.814, "mean_absolute_difference_as_percent_of_the_mean_size": 29.2, "mean_absolute_difference_in_changes_between_members_as_percent_of_their_mean_size": 31.2}}}, {"quantity": "the change of work function, in eV", "methods_and_checks": ["Plane-wave PAW DFT in VASP 6.6.1, at 0 K with no vibrations. rev-vdW-DF2 relaxed the structures, and r²SCAN+rVV10, optB88-vdW and BEEF-vdW are single points on those. These calculations missed our marks against measured monolayers, as their changes of work function are off by 69 to 87%, mostly too negative, and their energies are unchecked. A second, harder search of 55 random layers found a packing over 0.1 eV lower for 3 of them, by up to 0.3 eV (16%). It moved their changes of work function, which depend strongly on the packing, by about 0.14 eV (12%) on average, and by up to 1.6 eV."], "members": [{"member": "R–COOH → RCOO* + ½ H₂", "rev-vdW-DF2": -1.67, "r²SCAN+rVV10": -1.72, "optB88-vdW": -1.62, "BEEF-vdW": -1.48}, {"member": "R–C≡CH → RCC* + ½ H₂", "rev-vdW-DF2": -1.38, "r²SCAN+rVV10": -1.44, "optB88-vdW": -1.33, "BEEF-vdW": -1.16}, {"member": "R–NH₂ → RNH₂*", "rev-vdW-DF2": -2.97, "r²SCAN+rVV10": -3.06, "optB88-vdW": -2.95, "BEEF-vdW": -2.88}, {"member": "R–OH → RO* + ½ H₂", "rev-vdW-DF2": -2.1, "r²SCAN+rVV10": -2.11, "optB88-vdW": -2.06, "BEEF-vdW": -1.94}, {"member": "R–PO(OH)₂ → RPO₃* + H₂", "rev-vdW-DF2": -1.86, "r²SCAN+rVV10": -1.88, "optB88-vdW": -1.76, "BEEF-vdW": -1.59}, {"member": "R–PO(OH)₂ → RPO₃H* + ½ H₂", "rev-vdW-DF2": -1.62, "r²SCAN+rVV10": -1.66, "optB88-vdW": -1.58, "BEEF-vdW": -1.43}, {"member": "R–SH → RS* + ½ H₂", "rev-vdW-DF2": -1.86, "r²SCAN+rVV10": -1.93, "optB88-vdW": -1.82, "BEEF-vdW": -1.67}, {"member": "R–SO₃H → RSO₃* + ½ H₂", "rev-vdW-DF2": -2.03, "r²SCAN+rVV10": -2.09, "optB88-vdW": -1.98, "BEEF-vdW": -1.82}], "agreement": {"margin": 0.3, "all methods": {"on_each_member's_sign": {"agree": 8, "disagree": 0}, "on_each_pair's_order": {"agree": 15, "disagree": 0, "too_close_to_tell": 13}}, "r²SCAN+rVV10 against rev-vdW-DF2": {"on_each_member's_sign": {"agree": 8, "disagree": 0}, "on_each_pair's_order": {"agree": 15, "disagree": 0, "too_close_to_tell": 13}, "mean_difference": -0.05, "mean_absolute_difference_as_percent_of_the_mean_size": 2.6, "mean_absolute_difference_in_changes_between_members_as_percent_of_their_mean_size": 6.0}, "optB88-vdW against rev-vdW-DF2": {"on_each_member's_sign": {"agree": 8, "disagree": 0}, "on_each_pair's_order": {"agree": 15, "disagree": 0, "too_close_to_tell": 13}, "mean_difference": 0.0487, "mean_absolute_difference_as_percent_of_the_mean_size": 2.5, "mean_absolute_difference_in_changes_between_members_as_percent_of_their_mean_size": 4.4}, "BEEF-vdW against rev-vdW-DF2": {"on_each_member's_sign": {"agree": 8, "disagree": 0}, "on_each_pair's_order": {"agree": 15, "disagree": 0, "too_close_to_tell": 13}, "mean_difference": 0.19, "mean_absolute_difference_as_percent_of_the_mean_size": 9.8, "mean_absolute_difference_in_changes_between_members_as_percent_of_their_mean_size": 11.1}}}]}